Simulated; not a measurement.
{"material": "Pm-3n Mo₃Si(111) on P-6m2 InSe(0001)", "family": "metals on semiconductors and insulators", "design": {"substrate": "InSe P-6m2", "film": "Mo3Si", "fit": 1}, "method": "One abrupt interface between two stoichiometric slabs in vacuum, at 0 K, with the film strained to the substrate. Indices are on the axes of each space group's standard setting. Each crystal was relaxed beforehand in r²SCAN+rVV10 in VASP. The learned potential PET-MAD ranked its faces and endings, and with D3 chose the arrangement, and but for magnetic metals and some other magnets set the film's thinning and inner displacements and each slab's far face, which DFT holds as they are. r²SCAN+rVV10 in our DFT code (PAW, 480 eV, dipole correction) relaxed up to 6 Å on each side of the interface, and the same atoms of each slab alone, for up to three pairs of endings. The values are those of the pair with the highest work of separation less the cost of its two cuts, which is the potential's less what the bare slabs gain in DFT. Band edges are those of the unstrained bulk crystals in HSE06, plus any spin–orbit shift from r²SCAN in VASP, lined up by the atoms' potentials in each slab's middle, and followed to the interface along any field there.", "check_against_measurements": {"summary": "The barriers were compared with published measurements on 249 pairs, whatever face was measured and with a pair's two barriers related by its measured gap, and were 0.45 eV off for electrons and 0.53 for holes (root mean square), with the largest misses on wide gaps. Their differences between two substrates under one metal beat predicting none, though for electrons only narrowly without the gaps of over 5 eV, but those between two metals on one substrate didn't: they were 0.44 eV off against 0.38, though 70% of those measured at 0.2 eV or more had the right sign. The works were compared with those of 62 pairs, mostly from liquid drops on ceramics or glass and then raised by 28% (the median by which the solid metals' calculated surface energies exceed their liquids' measured surface tensions), and were 0.76 J/m² too high on average, most of all on nitrides, SiC and diamond, and their differences were worse than predicting none (1.04 against 0.54 J/m²). The dipole is unchecked. Where two metals' barriers were calculated to differ by 0.65 eV or more, the measured difference was typically a third of that, so a ranking of metals is the calculation's, and may not hold in real contacts. The 25 electron barriers that were calculated at 0.6 eV or less, with 1.5 eV or more for holes, were 0.5 eV too low on average. About a fifth of the library was added after this comparison: most of its magnets, ordered alloys and semimetals, every crystal of over 24 atoms, and those with Pr, Nd or a noble gas. Eleven electron barriers with those metals, seven of them Cr's, were then 0.77 eV off, or 0.43 without Cr on BN, which was 2.2 eV too low. Three more were stopped unfinished.", "properties": {"electron barrier": {"bar": "missed, with an error in a change of substrate of 0.63 eV, against a bar of 0.40 and 1.31 for predicting no change", "least_change_taken_as_resolved": "0.65 eV"}, "hole barrier": {"bar": "missed, with an error in a change of substrate of 0.80 eV, against a bar of 0.40 and 1.71 for predicting no change", "least_change_taken_as_resolved": "0.8 eV"}}, "failed": {"a barrier's change between two metals on one substrate": "an error of 0.44 eV, against a bar of 0.40 and 0.38 for predicting no change", "work of separation": "an error in a change of 1.04 J/m², against a bar of 0.45 and 0.54 for predicting no change"}}, "known_limit": "Against measurements of liquid metals on crystals with a gap, this method's works of separation did worse than predicting no change. They are those of ideal, clean faces, and can be many times the measured ones, above all on diamond, SiC and nitrides.", "warnings": ["Nothing tests how far the two crystals would react in time, or whether this interface could be grown. Other faces, endings or oxygen contents can give very different values."], "caution": "Some of these results are doubtful; see the notes after them.", "substrate": {"formula": "InSe", "space_group": "P-6m2", "lattice_lengths_A": [4.026, 4.026, 16.891], "face": "(0001)", "cells_in_the_ending": 1, "outer_planes_before_relaxing": "Se, In at 1.3 Å", "on_the_relaxed_bare_face": "each element's outermost atom lies at a depth of 0.0 Å for Se and 1.3 Å for In", "hse06_gap_eV": 1.1, "r2scan_rvv10_gap_without_spin_orbit_coupling_eV": 0.79, "spin_orbit_coupling_included": true, "bare_ionisation_energy_eV": 5.66, "bare_electron_affinity_eV": 4.56}, "film": {"formula": "Mo3Si", "space_group": "Pm-3n", "lattice_lengths_A": [4.884, 4.884, 4.884], "face": "(111)", "cells_in_the_ending": 1, "outer_planes_before_relaxing": "Mo₃, Si at 0.7 Å, Mo₃ at 1.4 Å, Si at 2.1 Å", "on_the_relaxed_bare_face": "each element's outermost atom lies at a depth of 0.0 Å for Mo and 0.6 Å for Si", "note": "The lattice lengths are the unstrained crystal's, and the bare levels the strained film's.", "bare_work_function_eV": 4.02}, "fit": "1 cell of Mo₃Si(111) on 3 of InSe(0001), with [10-1] along [1-100], in 42.1 Å² and 84 atoms; the film is strained by +0.9% and +0.9% in the plane and −0.6% along its normal", "values": {"electron_barrier_eV": -0.29, "hole_barrier_eV": 1.39, "work_of_separation_J_per_m2": 1.35, "shortest_distance_across_A": 2.58, "interface_dipole_eV": -0.24}, "standard_errors": {"electron_barrier_eV": 0.29, "hole_barrier_eV": 0.29, "interface_dipole_eV": 0.29}, "definitions": {"electron_barrier_eV": "The substrate's conduction edge less the Fermi level.", "hole_barrier_eV": "The Fermi level less the substrate's valence edge.", "work_of_separation_J_per_m2": "The energy to part the interface into two relaxed slabs, with the film still strained.", "shortest_distance_across_A": "The shortest distance between an atom of the substrate and one of the film.", "interface_dipole_eV": "How far joining raises the film's levels against the substrate's, from where a common vacuum level puts them.", "standard_errors": "Rough allowances for tied endings, a field in a slab, charge in r²SCAN's bands or a semimetal's gap on the k-mesh. They aren't statistical, and leave out the method's own error."}, "search": ["the learned potential PET-MAD, with D3's dispersion, relaxed 32 placings of 2 pairs of endings, and has a work of separation of 1.49 J/m² for this one", "InSe ends, before relaxing and in one cell of its face, in Se, In at 1.3 Å", "Mo₃Si ends, before relaxing and in one cell of its face, in Mo₃, Si at 0.7 Å, Mo₃ at 1.4 Å, Si at 2.1 Å"], "other_endings": ["in the same DFT with Mo₃Si ending in Si, Mo₃ at 0.7 Å, Si at 1.4 Å, Mo₃ at 2.1 Å, which ranks 0.33 J/m² behind: electron barrier −0.26 eV, hole barrier 1.36 eV, dipole +0.09 eV and work of separation 1.04 J/m², with a bare work function of 4.39 eV for Mo₃Si and Mo–Se nearest across (its joined cell's furthest atom, of Si, moved 0.33 Å; less sure, for charge in r²SCAN's own bands and a negative barrier)"], "bonding": "shortest distance across 2.58 Å (Mo–Se, the film's atom first); contacts within 1.17 times their covalent radii and 0.7 Å of both atoms' shortest: Mo–Se 7.1 per nm² at 2.58 Å", "structure": {"cell_A": [[0.0, 6.973, 0.0], [-6.039, -3.487, 0.0], [0.0, 0.0, 60.48]], "symbols": "Se In In Se Se In In Se Se In In Se Se In In Se Se In In Se Se In In Se Se In In Se Se In In Se Se In In Se Se In In Se Se In In Se Se In In Se Si Mo Mo Mo Si Mo Mo Mo Si Mo Mo Mo Si Mo Mo Mo Si Mo Mo Mo Si Mo Mo Mo Si Mo Mo Mo Si Mo Mo Mo Si Mo Mo Mo", "substrate_atoms": 48, "positions_from_the_learned_potential_A": [[-4.02, 0.01, 7.88], [-4.02, 2.33, 9.15], [-4.03, 2.32, 11.94], [-4.03, -0.0, 13.21], [-2.01, 1.16, 16.33], [-4.03, -0.0, 17.6], [-4.03, -0.0, 20.39], [-2.01, 1.16, 21.66], [-4.03, -0.0, 24.78], [-4.03, 2.32, 26.04], [-4.03, 2.32, 28.83], [-4.03, -0.0, 30.1], [-2.01, 1.16, 33.22], [-4.02, 0.0, 34.47], [-4.0, -0.02, 37.29], [-1.96, 1.14, 38.61], [-6.03, -3.48, 7.88], [-6.03, -1.16, 9.15], [0.0, 2.32, 11.94], [0.0, 0.0, 13.21], [-4.03, -2.32, 16.33], [0.0, 0.0, 17.6], [0.0, 0.0, 20.39], [-4.03, -2.32, 21.66], [0.0, 0.0, 24.78], [0.0, 2.32, 26.04], [0.0, 2.32, 28.83], [0.0, 0.0, 30.1], [-4.03, -2.32, 33.22], [-0.0, 6.97, 34.47], [-5.99, 3.46, 37.29], [-4.01, 4.63, 38.62], [-2.01, 3.49, 7.88], [-2.01, -1.16, 9.15], [-2.01, 5.81, 11.94], [-2.01, 3.49, 13.21], [0.0, 4.65, 16.33], [-2.01, 3.49, 17.6], [-2.01, 3.49, 20.39], [0.0, 4.65, 21.66], [-2.01, 3.49, 24.78], [-2.01, 5.81, 26.04], [-2.01, 5.81, 28.83], [-2.01, 3.49, 30.1], [0.0, 4.65, 33.22], [-2.02, 3.49, 34.47], [-1.98, 3.45, 37.29], [-6.02, 1.11, 38.62], [-2.0, 5.8, 52.6], [-5.47, 1.34, 51.97], [-4.13, 4.03, 51.97], [-2.46, 1.54, 51.97], [-6.03, -1.18, 51.33], [-0.44, 6.62, 50.72], [-2.08, 4.03, 50.72], [-3.5, -0.23, 50.73], [-4.02, 2.31, 49.96], [-1.49, 1.43, 49.29], [-0.0, 4.04, 49.29], [-4.52, -2.04, 49.29], [-2.01, 5.8, 48.62], [-2.5, 3.18, 47.9], [-4.02, 0.56, 47.9], [-5.53, 3.19, 47.9], [-6.03, -1.18, 47.21], [-3.51, 4.93, 46.51], [-2.0, 0.57, 46.5], [-0.5, 4.93, 46.51], [-4.02, 2.31, 45.82], [-4.51, -0.3, 45.11], [-6.03, -2.93, 45.11], [-1.51, 3.19, 45.11], [-2.0, 5.8, 44.38], [-5.53, 1.46, 43.72], [-4.0, 4.05, 43.72], [-2.52, 1.43, 43.72], [-6.03, -1.17, 43.12], [-0.53, -0.23, 42.31], [-1.91, 4.05, 42.31], [-3.56, -0.38, 42.3], [-4.01, 2.31, 41.68], [-1.53, 1.68, 41.07], [-5.8, 0.47, 41.08], [-4.71, -2.2, 41.07]], "relaxed_positions_A": [[-4.02, 0.01, 7.88], [-4.02, 2.33, 9.15], [-4.03, 2.32, 11.94], [-4.03, 0.0, 13.21], [-2.01, 1.16, 16.33], [-4.03, 0.0, 17.6], [-4.03, 0.0, 20.39], [-2.01, 1.16, 21.66], [-4.03, 0.0, 24.78], [-4.03, 2.32, 26.04], [-4.03, 2.32, 28.83], [-4.03, 0.0, 30.1], [-2.01, 1.16, 33.22], [-4.02, 0.0, 34.48], [-4.01, 0.0, 37.28], [-1.96, 1.15, 38.61], [-6.03, -3.48, 7.88], [-6.03, -1.16, 9.15], [0.0, 2.32, 11.94], [0.0, 0.0, 13.21], [-4.03, -2.32, 16.33], [0.0, 0.0, 17.6], [0.0, 0.0, 20.39], [-4.03, -2.32, 21.66], [0.0, 0.0, 24.78], [0.0, 2.32, 26.04], [0.0, 2.32, 28.83], [0.0, 0.0, 30.1], [-4.03, -2.32, 33.22], [-0.0, 6.97, 34.47], [-6.01, 3.46, 37.28], [-4.03, 4.66, 38.61], [-2.01, 3.49, 7.88], [-2.01, -1.16, 9.15], [-2.01, 5.81, 11.94], [-2.01, 3.49, 13.21], [0.0, 4.65, 16.33], [-2.01, 3.49, 17.6], [-2.01, 3.49, 20.39], [0.0, 4.65, 21.66], [-2.01, 3.49, 24.78], [-2.01, 5.81, 26.04], [-2.01, 5.81, 28.83], [-2.01, 3.49, 30.1], [0.0, 4.65, 33.22], [-2.02, 3.49, 34.48], [-2.01, 3.46, 37.28], [-6.04, 1.11, 38.6], [-2.0, 5.8, 52.65], [-5.47, 1.34, 52.02], [-4.13, 4.03, 52.02], [-2.46, 1.54, 52.03], [-6.03, -1.18, 51.38], [-0.44, 6.61, 50.77], [-2.08, 4.03, 50.78], [-3.5, -0.23, 50.78], [-4.02, 2.31, 50.01], [-1.49, 1.43, 49.34], [0.0, 4.04, 49.34], [-4.52, -2.04, 49.34], [-2.01, 5.8, 48.67], [-2.5, 3.18, 47.95], [-4.02, 0.56, 47.96], [-5.53, 3.19, 47.96], [-6.03, -1.18, 47.26], [-3.51, 4.92, 46.56], [-2.0, 0.57, 46.56], [-0.49, 4.93, 46.56], [-4.02, 2.31, 45.88], [-4.51, -0.29, 45.17], [-6.02, -2.94, 45.17], [-1.52, 3.18, 45.17], [-2.0, 5.8, 44.43], [-5.53, 1.48, 43.78], [-3.98, 4.03, 43.78], [-2.55, 1.42, 43.78], [-6.03, -1.17, 43.19], [-0.58, -0.2, 42.33], [-1.87, 4.09, 42.33], [-3.56, -0.43, 42.33], [-4.02, 2.31, 41.75], [-1.53, 1.68, 41.1], [-5.8, 0.47, 41.09], [-4.71, -2.2, 41.1]], "largest_force_eV_per_A": 0.029}, "notes_on_the_results": {"warnings": ["The Fermi level has reached r²SCAN's own conduction band, whose carriers hold it back, so the barriers are less sure. The edges are read just behind the relaxed atoms.", "A negative barrier's size isn't reliable, since the edges were corrected after the charge had settled, and the k-mesh misses the band's extremum. It means that there is little or no barrier, and that the other is about the gap."]}, "run_times": ["structure search with the learned potential PET-MAD and D3 (84 atoms): 144 s on 16 vCPUs (AMD EPYC).", "r²SCAN+rVV10 potentials and edges of a bulk crystal in our DFT code (8 atoms): 7 s on 16 vCPUs (AMD EPYC).", "HSE06 band edges of a bulk crystal in our DFT code (8 atoms): 10 s on 16 vCPUs (AMD EPYC).", "r²SCAN+rVV10 relaxation of a slab in our DFT code, 5 runs (36 to 84 atoms): 63 to 679 s each on 16 vCPUs (AMD EPYC, Intel Xeon).", "r²SCAN+rVV10 single point of a slab in our DFT code, 5 runs (36 to 84 atoms): 41 to 661 s each on 16 vCPUs (AMD EPYC, Intel Xeon)."]}